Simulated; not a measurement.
{"material": "amorphous Si₇₄La₂₆ oxynitride with 17% N", "family": "silicate, aluminate and oxynitride glasses", "design": {"Al": 0, "Mg": 0, "Sr": 0, "La": 26, "Y": 0, "Sc": 0, "Ta": 0, "Ti": 0, "nitrogen": 17}, "nominal_atomic_percent": {"Si": 27.17, "La": 9.55, "O": 52.52, "N": 10.76}, "method": "One small cell of this glass, which a learned potential quenched from the melt. r²SCAN in the DFT code relaxed the atoms without spin, in a cell whose volume the potential had set, and HSE06 was run on the result. A gap lies between a cell's highest filled and lowest empty levels at Γ, so tail and defect states count. The formation energy is from the elements' crystals and O₂ and N₂ molecules, with no correction. The quench is many orders of magnitude faster than any real melt's, and the glass has no hydrogen or pores, so a deposited film may be denser or lighter. This composition may crystallise, unmix or lose nitrogen when it is really melted.", "check_against_measurements": "None of these values has been checked against measurements.", "atoms_in_the_cell": {"La": 8, "N": 8, "O": 42, "Si": 21}, "shows_crystalline_order": false, "formation_energy_ev_per_atom": -2.806, "r2scan_gap_ev": 3.458, "hse06_gap_ev": 4.656, "relaxation": {"converged": true, "steps": 13, "energy_change_ev": -0.197, "largest_force_left_ev_per_angstrom": 0.025}, "structure_from_the_learned_potential": {"cubic_cell_side_angstrom": 10.422, "positions_angstrom": {"La": [[7.653, 0.1, 3.301], [4.058, 5.631, 0.983], [0.614, 8.483, 6.465], [2.208, 0.559, 3.325], [9.445, 2.133, 1.009], [0.047, 8.968, 0.74], [9.761, 4.616, 7.772], [7.156, 4.89, 3.49]], "N": [[7.271, 10.147, 7.919], [2.043, 0.498, 6.119], [6.513, 8.683, 2.333], [8.581, 3.717, 5.655], [3.02, 7.272, 9.762], [7.27, 4.601, 9.147], [6.466, 6.199, 1.119], [1.99, 5.799, 2.346]], "O": [[1.979, 4.817, 8.689], [0.617, 2.741, 7.351], [8.349, 2.168, 7.819], [0.579, 7.144, 8.518], [5.178, 8.598, 8.68], [2.118, 7.213, 4.712], [3.393, 2.685, 7.249], [6.557, 9.189, 5.506], [9.395, 0.399, 9.63], [4.274, 1.459, 0.85], [2.433, 3.263, 3.096], [4.902, 4.288, 3.538], [8.885, 7.629, 1.586], [5.9, 2.172, 9.333], [8.31, 4.263, 1.3], [4.45, 4.277, 8.933], [0.726, 3.62, 1.18], [7.321, 7.549, 7.449], [1.74, 0.631, 1.001], [3.149, 10.166, 9.399], [3.982, 7.422, 2.79], [0.059, 4.22, 3.705], [7.084, 1.295, 5.684], [7.078, 6.565, 4.963], [0.554, 5.721, 6.145], [9.044, 8.327, 5.536], [4.421, 8.919, 0.793], [4.785, 0.442, 6.655], [6.939, 1.362, 1.324], [2.947, 4.67, 5.289], [3.826, 2.133, 4.833], [9.644, 0.099, 2.195], [6.162, 3.373, 6.999], [0.12, 1.816, 4.911], [8.542, 2.467, 3.331], [5.778, 3.729, 0.917], [2.541, 2.407, 9.628], [1.578, 8.619, 2.599], [2.734, 6.703, 7.07], [7.433, 8.355, 10.053], [4.232, 10.011, 3.262], [9.943, 0.295, 7.054]], "Si": [[7.537, 2.69, 6.463], [6.803, 8.606, 8.594], [2.929, 1.035, 10.412], [7.112, 4.801, 0.382], [2.098, 6.518, 8.597], [5.989, 3.662, 8.606], [3.016, 3.51, 8.564], [2.329, 7.262, 3.066], [7.312, 7.703, 1.191], [1.225, 4.321, 2.521], [0.649, 1.424, 6.451], [6.333, 0.051, 6.502], [2.087, 5.927, 5.757], [3.496, 1.375, 6.288], [3.91, 8.713, 9.71], [3.603, 3.641, 4.2], [4.844, 8.823, 2.366], [5.756, 2.095, 0.546], [9.565, 3.063, 4.435], [7.517, 7.832, 5.822], [8.733, 0.604, 8.19]]}}, "structure_relaxed_by_dft": {"cubic_cell_side_angstrom": 10.422, "positions_angstrom": {"La": [[7.582, 0.084, 3.272], [4.03, 5.513, 1.041], [0.62, 8.469, 6.489], [2.284, 0.585, 3.242], [9.35, 2.168, 0.962], [10.385, 8.924, 0.799], [9.795, 4.637, 7.721], [7.193, 4.952, 3.477]], "N": [[7.3, 10.134, 7.921], [2.074, 0.555, 6.075], [6.486, 8.63, 2.338], [8.566, 3.708, 5.644], [3.083, 7.262, 9.781], [7.328, 4.501, 9.18], [6.404, 6.179, 1.068], [1.901, 5.837, 2.352]], "O": [[2.027, 4.834, 8.693], [0.614, 2.761, 7.307], [8.376, 2.149, 7.82], [0.626, 7.131, 8.533], [5.201, 8.64, 8.718], [2.177, 7.245, 4.719], [3.392, 2.713, 7.223], [6.531, 9.156, 5.542], [9.413, 0.373, 9.627], [4.22, 1.46, 0.854], [2.438, 3.305, 3.097], [4.882, 4.352, 3.476], [8.839, 7.521, 1.635], [5.869, 2.114, 9.32], [8.296, 4.317, 1.35], [4.491, 4.262, 8.927], [0.691, 3.597, 1.22], [7.304, 7.523, 7.511], [1.704, 0.638, 0.963], [3.119, 10.166, 9.353], [3.93, 7.429, 2.696], [0.038, 4.202, 3.734], [7.124, 1.259, 5.687], [7.129, 6.571, 5.005], [0.593, 5.779, 6.122], [9.032, 8.341, 5.642], [4.395, 9.076, 0.794], [4.806, 0.483, 6.652], [6.892, 1.307, 1.295], [2.973, 4.686, 5.298], [3.89, 2.178, 4.811], [9.552, 0.101, 2.157], [6.185, 3.342, 7.002], [0.07, 1.778, 4.888], [8.498, 2.482, 3.307], [5.778, 3.683, 0.901], [2.548, 2.42, 9.608], [1.554, 8.675, 2.668], [2.774, 6.734, 7.079], [7.48, 8.351, 10.081], [4.292, 10.007, 3.28], [9.997, 0.289, 7.064]], "Si": [[7.558, 2.662, 6.466], [6.819, 8.614, 8.641], [2.896, 1.026, 10.378], [7.088, 4.766, 0.396], [2.155, 6.534, 8.61], [6.022, 3.612, 8.614], [3.054, 3.527, 8.557], [2.298, 7.291, 3.061], [7.279, 7.654, 1.202], [1.181, 4.332, 2.541], [0.658, 1.431, 6.414], [6.349, 0.038, 6.513], [2.145, 5.968, 5.76], [3.525, 1.416, 6.26], [3.914, 8.736, 9.725], [3.624, 3.684, 4.185], [4.829, 8.814, 2.339], [5.714, 2.054, 0.529], [9.533, 3.037, 4.412], [7.511, 7.823, 5.892], [8.766, 0.587, 8.19]]}}, "run_times": ["a learned potential's quench at 7 K/ps in LAMMPS, 4 melts to a run, 4 runs (398 to 400 atoms): 3,943 to 4,114 s each on 4 vCPUs (AMD EPYC).", "a learned potential's quench of 6 small cells in LAMMPS (79 atoms): 288 s on 4 vCPUs (AMD EPYC).", "r²SCAN relaxation, 6 runs (79 atoms): 41 to 116 s each on 16 vCPUs (AMD EPYC).", "r²SCAN single point, 6 runs (79 atoms): 7 to 13 s each on 16 vCPUs (AMD EPYC, Intel Xeon).", "HSE06 single point, 6 runs (79 atoms): 14 to 27 s each on 16 vCPUs (AMD EPYC, Intel Xeon)."]}